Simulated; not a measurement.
{"title": "I dissolved in Ni₃Si, between its sites and at its vacancies", "series": ["I in silicides, at vacancies", "I in silicides, between the sites", "Light impurities in Ni₃Si, at Ni vacancies", "Light impurities in Ni₃Si, at Si vacancies", "Light impurities in Ni₃Si, between the sites"], "method": "Plane-wave PAW DFT in VASP 6.6.1, in a neutral periodic cell of the ideal crystal, of fixed size, with no spin–orbit coupling. The supercells have no spin, though PBEsol tested the guest's main structures for a moment. The learned potentials PET-MAD-S 1.6 and PET-OMat-S 1.0 proposed structures and shaped the optimiser's steps, and give none of the values. r²SCAN relaxed them with quicker settings: a coarse 2×2×2 k-mesh, a smearing of 0.2 eV, a cutoff of 400 eV, and softer PAW datasets, some with fewer semicore shells. Those also gave the guest's force constants, by central differences with the host held still. Its final energies are single points at 500 eV, with the recommended or harder datasets, on a 6×6×6 mesh in the coarse mesh's density (Harris's energy), extrapolated from a smearing of 0.1 eV to none. For those each structure was given any symmetry that it had within 0.1 Å, and stretched to those datasets' lattice, which was relaxed at 800 eV. r²SCAN+rVV10, PBEsol and RPBE gave single points at those structures on the coarse mesh, stretched to each one's own lattice (for r²SCAN+rVV10 only to first order, by the pressure), and take r²SCAN's correction for the mesh and its force constants. Each relaxed its own gases and elements.", "search": "Each potential relaxed the guest from starts all over the crystal and within 2.8 Å of each vacancy, and shook the lowest forms. Forms with a neighbour of another element in the vacancy, and the guest at that neighbour's site, were also sought. r²SCAN screened the unlike low ones by single points, and relaxed the likeliest. A lower form can be missed, and the guest meets no other defect or guest. Twenty random cases were searched again, harder and from another seed but with the same potentials. They gave no lower interstitial, and one trap that was 0.04 eV lower. ", "definitions": "A solution energy is that of putting one guest atom in the crystal, in the lowest form found, and is positive where that costs energy. It's static unless it has the zero-point energies, of the guest and the gas alone. At a vacancy the guest may take the empty site or lie beside it, and the removed atom joins its own pure element (face-centred cubic Ni; diamond-cubic Si), so those energies are lower in a crystal that is poor in that element, and the sites are not for one equilibrium. A binding energy is that gained when an interstitial guest meets a vacancy that is already there. A solubility is the guests per host atom in equilibrium with 1 bar of each named gas, for an ideal gas and guests that don't meet. Above about −2 it only says how far the guest's activity must fall for the solution to be dilute, and any compound that the guest forms with the host would cap it. Values at a temperature count the guest's own harmonic vibrations and its equivalent places, but not the host's vibrations, expansion, melting or changes of phase, which can be worth a decade or two. A relaxation volume is the defect's swelling of the crystal at a fixed shape: the rise in the cell's pressure times its volume, over the bulk modulus for an even scaling of the perfect crystal. A free crystal's can differ much where the crystal is anisotropic or its atoms shift under pressure, and a small one even in sign. The strain energy is roughly what the even swelling would release, and hasn't been taken off.", "known_errors": "We found no sound measurement for this sort of guest and host, so these values are unchecked. In tests, a still finer mesh moved solution and binding energies by up to 0.07 eV (6%) in eight cases, harder datasets at 600 eV by up to 0.04 eV (1%) in six, and a self-consistent density moved five solution energies by up to 0.03 eV (1%). Seventeen metals' vacancies were within 3% of a second program's. The fine mesh's own correction can be 0.6 eV (20 to 60%), so the other methods, which borrow it, aren't wholly independent. The cell's size wasn't tested. Relaxation volumes come from the coarse mesh, and were up to 12% off for five interstitials, and probably about 20% for copper's vacancy, though one doubtful test gave 50%.", "doubts": ["Some of these results are doubtful; see the notes after them."], "host": {"name": "Ni₃Si", "structure": "Cu₃Au type", "space_group": "Pm-3m (221)", "r²SCAN lattice constants, Å": [3.466, 3.466, 3.466], "r²SCAN bulk modulus, under a uniform stretch with no relaxation, GPa": 239, "supercell": "108 sites, about 10 Å or more from their images", "formation energy, eV per atom": {"r²SCAN": -0.44, "r²SCAN+rVV10": -0.46, "PBEsol": -0.53, "RPBE": -0.43}, "r²SCAN mean Bader charges, e": {"Ni": -0.16, "Si": 0.47}}, "forms": {"as an interstitial": {"solution energy, eV": {"from I₂ gas": {"static": {"r²SCAN": 7.89, "r²SCAN+rVV10": 7.79, "PBEsol": 7.31, "RPBE": 7.18}, "with zero-point energies": {"r²SCAN": 7.91, "r²SCAN+rVV10": 7.81, "PBEsol": 7.33, "RPBE": 7.2}}, "from HI, leaving H₂": {"static": {"r²SCAN": 7.97, "r²SCAN+rVV10": 7.86, "PBEsol": 7.39, "RPBE": 7.22}, "with zero-point energies": {"r²SCAN": 7.99, "r²SCAN+rVV10": 7.88, "PBEsol": 7.41, "RPBE": 7.24}}}, "agreement": "r²SCAN, r²SCAN+rVV10, PBEsol and RPBE put the static solution energy from I₂ gas from 7.18 to 7.89 eV, a spread of 9% of r²SCAN's value.", "log₁₀ of the solubility in this form": {"under I₂": {"100 °C": {"r²SCAN": -110.8, "r²SCAN+rVV10": -109.5, "PBEsol": -103.0, "RPBE": -101.3}, "400 °C": {"r²SCAN": -63.0, "r²SCAN+rVV10": -62.3, "PBEsol": -58.7, "RPBE": -57.8}, "800 °C": {"r²SCAN": -40.8, "r²SCAN+rVV10": -40.3, "PBEsol": -38.1, "RPBE": -37.5}}, "under HI and H₂": {"100 °C": {"r²SCAN": -112.5, "r²SCAN+rVV10": -111.1, "PBEsol": -104.7, "RPBE": -102.5}, "400 °C": {"r²SCAN": -64.2, "r²SCAN+rVV10": -63.4, "PBEsol": -59.9, "RPBE": -58.7}, "800 °C": {"r²SCAN": -41.7, "r²SCAN+rVV10": -41.2, "PBEsol": -39.0, "RPBE": -38.2}}}, "r²SCAN's lowest form": {"form": "The guest is on a site of Si, 0.02 Å from its centre. Site with no atom of its own within 0.7 Å: Ni (4.2 Å from the guest). An atom of Ni (4.0 Å from the guest) lies off the sites, or shares one. An atom of Si (4.7 Å from the guest) lies off the sites, or shares one.", "guest's nearest atoms' distances, Å": {"Ni": [2.42, 2.52, 2.53, 2.53, 2.54, 2.55, 2.55, 2.56, 2.57, 2.59, 2.64, 2.69]}, "guest's Bader charge, e": 0.01, "guest's Bader volume, Å³": 16.8, "quanta of the guest's vibrations, meV": [18, 20, 22], "relaxation volume, Å³": 32.1, "strain energy of the fixed cell, eV": 0.68, "atoms around the guest (x y z from it, Å)": "Ni -1.89 1.51 -0.16; Ni 1.77 0.00 1.79; Ni -0.01 -1.79 1.79; Ni -1.83 -0.04 1.75; Ni 1.81 1.78 -0.01; Ni 0.02 -1.79 -1.80; Ni 1.82 -0.01 -1.79; Ni 1.83 -1.80 0.00; Ni 0.01 1.79 -1.84; Ni -1.78 -1.88 -0.05; Ni -1.79 -0.03 -1.94; Ni -0.07 1.97 1.83; Si 0.07 -3.46 -0.01; Si 0.03 -0.03 3.48; Si 0.03 -0.02 -3.49"}, "other low forms": [{"static energy over that form, eV": {"r²SCAN": 0.07, "r²SCAN+rVV10": 0.08, "PBEsol": 0.08, "RPBE": 0.1}, "in r²SCAN": {"form": "The guest is on a site of Si, 0.2 Å from its centre. Site with no atom of its own within 0.7 Å: Ni (2.6 Å from the guest). An atom of Si (4.6 Å from the guest) stands on a site of Ni. An atom of Ni (2.3 Å from the guest) lies off the sites, or shares one. An atom of Ni (3.3 Å from the guest) lies off the sites, or shares one.", "guest's nearest atoms' distances, Å": {"Ni": [2.27, 2.44, 2.44, 2.46, 2.49, 2.53, 2.53, 2.57, 2.65, 2.66, 2.74]}, "guest's Bader charge, e": 0.04, "guest's Bader volume, Å³": 16.6, "quanta of the guest's vibrations, meV": [19, 20, 27], "relaxation volume, Å³": 32.6, "strain energy of the fixed cell, eV": 0.7, "atoms around the guest (x y z from it, Å)": "Ni 2.15 0.31 0.65; Ni -1.62 -1.83 0.05; Ni -1.64 0.02 -1.81; Ni -1.63 1.84 0.05; Ni -1.66 0.02 1.86; Ni 0.19 -1.80 -1.77; Ni 0.22 1.84 -1.74; Ni 0.23 -1.75 1.87; Ni 1.99 0.01 -1.75; Ni 0.25 1.78 1.96; Ni 1.97 -1.90 -0.04; Ni 1.92 2.38 0.08; Ni 1.89 0.00 2.71; Si -3.31 0.01 0.03; Si 0.23 0.02 -3.44"}}, {"static energy over that form, eV": {"r²SCAN": 0.08, "r²SCAN+rVV10": 0.08, "PBEsol": 0.07, "RPBE": 0.07}, "in r²SCAN": {"form": "The guest is on a site of Si, 0.02 Å from its centre. Site with no atom of its own within 0.7 Å: Ni (4.2 Å from the guest). An atom of Si (4.0 Å from the guest) lies off the sites, or shares one. An atom of Ni (4.8 Å from the guest) lies off the sites, or shares one.", "guest's nearest atoms' distances, Å": {"Ni": [2.45, 2.51, 2.53, 2.53, 2.55, 2.55, 2.55, 2.56, 2.58, 2.58, 2.61, 2.61]}, "guest's Bader charge, e": 0.01, "guest's Bader volume, Å³": 16.8, "quanta of the guest's vibrations, meV": [19, 20, 22], "relaxation volume, Å³": 32.1, "strain energy of the fixed cell, eV": 0.69, "atoms around the guest (x y z from it, Å)": "Ni 1.86 1.59 0.11; Ni -1.77 0.00 -1.79; Ni 1.84 -0.05 -1.74; Ni 0.01 -1.78 -1.79; Ni -0.01 -1.80 1.81; Ni -1.85 1.76 0.02; Ni -1.80 -0.02 1.81; Ni -1.82 -1.81 0.00; Ni -0.03 1.80 1.84; Ni 1.79 -1.86 0.06; Ni 1.81 -0.01 1.88; Ni 0.09 1.97 -1.71; Si -0.05 -3.46 0.01; Si -0.03 -0.04 -3.49; Si -3.49 -0.05 0.01; Si -0.02 -0.02 3.49"}}]}, "at the Ni vacancy": {"lone vacancy's formation energy, eV": {"r²SCAN+rVV10": 1.67, "PBEsol": 1.72, "RPBE": 1.45}, "solution energy, with the making of the vacancy, eV": {"from I₂ gas": {"static": {"r²SCAN": 5.07, "r²SCAN+rVV10": 4.86, "PBEsol": 4.46, "RPBE": 4.91}, "with zero-point energies": {"r²SCAN": 5.1, "r²SCAN+rVV10": 4.89, "PBEsol": 4.48, "RPBE": 4.93}}, "from HI, leaving H₂": {"static": {"r²SCAN": 5.15, "r²SCAN+rVV10": 4.93, "PBEsol": 4.54, "RPBE": 4.95}, "with zero-point energies": {"r²SCAN": 5.17, "r²SCAN+rVV10": 4.95, "PBEsol": 4.56, "RPBE": 4.97}}}, "binding energy, eV": {"static": {"r²SCAN": 4.4, "r²SCAN+rVV10": 4.6, "PBEsol": 4.57, "RPBE": 3.73}, "with zero-point energies": {"r²SCAN": 4.4, "r²SCAN+rVV10": 4.6, "PBEsol": 4.57, "RPBE": 3.73}}, "log₁₀ of the vacancies per host atom that would trap half of the guests": {"100 °C": {"r²SCAN": -58.8, "r²SCAN+rVV10": -61.5, "PBEsol": -61.1, "RPBE": -49.7}, "400 °C": {"r²SCAN": -32.2, "r²SCAN+rVV10": -33.7, "PBEsol": -33.5, "RPBE": -27.2}, "800 °C": {"r²SCAN": -19.9, "r²SCAN+rVV10": -20.8, "PBEsol": -20.7, "RPBE": -16.7}}, "in r²SCAN": {"form": "The guest is on a site of Si, 0.17 Å from its centre. An atom of Si (2.8 Å from the guest) stands on a site of Ni.", "guest's nearest atoms' distances, Å": {"Ni": [2.44, 2.5, 2.5, 2.5, 2.5, 2.57, 2.57, 2.57, 2.57, 2.57, 2.57], "Si": [2.76]}, "guest's Bader charge, e": -0.02, "guest's Bader volume, Å³": 16.6, "quanta of the guest's vibrations, meV": [20, 21, 22], "relaxation volume, Å³": 13.7, "strain energy of the fixed cell, eV": 0.13, "atoms around the guest (x y z from it, Å)": "Ni -1.73 -1.73 0.00; Ni -1.70 0.12 1.83; Ni 0.12 -1.70 1.83; Ni -1.70 0.12 -1.83; Ni 0.12 -1.70 -1.83; Ni -1.72 1.91 0.00; Ni 1.91 -1.72 0.00; Ni 1.92 0.14 1.70; Ni 0.14 1.92 1.70; Ni 1.92 0.14 -1.70; Ni 0.14 1.92 -1.70; Si 1.95 1.95 0.00; Si -3.38 0.11 0.00; Si 0.11 -3.38 0.00; Si 0.12 0.12 3.49; Si 0.12 0.12 -3.49"}}, "at the Si vacancy": {"lone vacancy's formation energy, eV": {"r²SCAN+rVV10": 3.87, "PBEsol": 4.1, "RPBE": 3.37}, "solution energy, with the making of the vacancy, eV": {"from I₂ gas": {"static": {"r²SCAN": 4.64, "r²SCAN+rVV10": 4.45, "PBEsol": 4.15, "RPBE": 4.54}, "with zero-point energies": {"r²SCAN": 4.67, "r²SCAN+rVV10": 4.47, "PBEsol": 4.17, "RPBE": 4.56}}, "from HI, leaving H₂": {"static": {"r²SCAN": 4.72, "r²SCAN+rVV10": 4.51, "PBEsol": 4.24, "RPBE": 4.58}, "with zero-point energies": {"r²SCAN": 4.74, "r²SCAN+rVV10": 4.54, "PBEsol": 4.26, "RPBE": 4.6}}}, "binding energy, eV": {"static": {"r²SCAN": 6.95, "r²SCAN+rVV10": 7.21, "PBEsol": 7.25, "RPBE": 6.01}, "with zero-point energies": {"r²SCAN": 6.95, "r²SCAN+rVV10": 7.21, "PBEsol": 7.25, "RPBE": 6.01}}, "log₁₀ of the vacancies per host atom that would trap half of the guests": {"100 °C": {"r²SCAN": -92.8, "r²SCAN+rVV10": -96.3, "PBEsol": -96.8, "RPBE": -80.1}, "400 °C": {"r²SCAN": -50.8, "r²SCAN+rVV10": -52.8, "PBEsol": -53.0, "RPBE": -43.8}, "800 °C": {"r²SCAN": -31.3, "r²SCAN+rVV10": -32.5, "PBEsol": -32.7, "RPBE": -26.9}}, "in r²SCAN": {"form": "The guest is on a site of Si, 0.0 Å from its centre.", "guest's nearest atoms' distances, Å": {"Ni": [2.55, 2.55, 2.55, 2.55, 2.55, 2.55, 2.55, 2.55, 2.55, 2.55, 2.55, 2.55]}, "guest's Bader charge, e": 0.03, "guest's Bader volume, Å³": 16.6, "quanta of the guest's vibrations, meV": [20, 20, 20], "relaxation volume, Å³": 10.9, "strain energy of the fixed cell, eV": 0.08, "atoms around the guest (x y z from it, Å)": "Ni 1.80 1.80 0.00; Ni -1.80 1.80 0.00; Ni 1.80 -1.80 0.00; Ni -1.80 -1.80 0.00; Ni 1.80 0.00 1.80; Ni -1.80 0.00 1.80; Ni 0.00 1.80 1.80; Ni 0.00 -1.80 1.80; Ni 1.80 0.00 -1.80; Ni -1.80 0.00 -1.80; Ni 0.00 1.80 -1.80; Ni 0.00 -1.80 -1.80; Si 3.49 0.00 0.00; Si -3.49 0.00 0.00; Si 0.00 3.49 0.00; Si 0.00 -3.49 0.00; Si 0.00 0.00 3.49; Si 0.00 0.00 -3.49"}}}, "notes_on_the_results": {"doubts": ["In the lowest interstitial at least one of the host's atoms has left its own site, which may take a high barrier. The values assume that such an atom stays near, though it may go off altogether and leave the guest with a vacancy.", "With the lowest interstitial the whole cell distorts (its far half by 0.11 Å), so its energy may depend much on the cell's size.", "The fixed cell holds 0.68 eV of strain with the lowest interstitial, and in a larger one its energy would probably be lower by half of that or more."]}, "run_times": ["a perfect crystal, relaxed in r²SCAN in VASP, 4 runs (1 to 4 atoms): 64 to 166 s each on 32 vCPUs (AMD EPYC, Intel Xeon).", "a perfect crystal, relaxed in PBEsol in VASP, 3 runs (1 to 4 atoms): 35 to 103 s each on 32 vCPUs (AMD EPYC, Intel Xeon).", "a perfect crystal, relaxed in RPBE in VASP, 3 runs (1 to 4 atoms): 33 to 78 s each on 32 vCPUs (AMD EPYC, Intel Xeon).", "a perfect crystal, relaxed in r²SCAN+rVV10 in VASP, 3 runs (1 to 4 atoms): 77 to 178 s each on 32 vCPUs (AMD EPYC, Intel Xeon).", "a reference gas, relaxed in r²SCAN in VASP, with its vibrations, 3 runs (2 atoms): 191 to 381 s each on 16 vCPUs (AMD EPYC, Intel Xeon).", "a reference gas, relaxed in PBEsol in VASP, with its vibrations, 3 runs (2 atoms): 65 to 195 s each on 16 vCPUs (AMD EPYC).", "a reference gas, relaxed in RPBE in VASP, with its vibrations, 3 runs (2 atoms): 65 to 102 s each on 16 vCPUs (AMD EPYC).", "a reference gas, relaxed in r²SCAN+rVV10 in VASP, with its vibrations, 3 runs (2 atoms): 435 to 550 s each on 16 vCPUs (AMD EPYC, Intel Xeon).", "single points in r²SCAN and r²SCAN+rVV10 in VASP, with Bader charges by critic2, and r²SCAN's levels on the fine mesh, 10 runs (107 to 109 atoms): 1,628 to 12,711 s each on 32 vCPUs (AMD EPYC, Intel Xeon).", "a PBEsol single point in VASP, on the coarse mesh, 10 runs (107 to 109 atoms): 469 to 908 s each on 16 vCPUs (AMD EPYC, Intel Xeon).", "a RPBE single point in VASP, on the coarse mesh, 10 runs (107 to 109 atoms): 456 to 1,193 s each on 16 vCPUs (AMD EPYC, Intel Xeon).", "a search for forms and paths with the learned potential PET-MAD-S 1.6, which only proposes structures (109 atoms): 2,929 s on 8 vCPUs (AMD EPYC).", "a search for forms and paths with the learned potential PET-OMat-S 1.0, which only proposes structures (109 atoms): 3,465 s on 8 vCPUs (AMD EPYC).", "the choice of the next runs, with any further paths from the learned potential PET-MAD-S 1.6, 24 runs: 5 to 46 s each on 4 vCPUs (AMD EPYC, Intel Xeon).", "a r²SCAN single point in VASP, to screen a proposed structure, 100 runs (107 to 109 atoms): 534 to 2,043 s each on 16 vCPUs (AMD EPYC, Intel Xeon).", "a r²SCAN relaxation in VASP, with the guest's force constants, 8 runs (108 to 109 atoms): 1,121 to 2,186 s each on 32 vCPUs (AMD EPYC, Intel Xeon).", "a r²SCAN search for a saddle in VASP, with the guest's force constants and a descent to its ends, 3 runs (109 atoms): 2,732 to 5,538 s each on 32 vCPUs (AMD EPYC).", "PBEsol single points in VASP, with and without spin, 4 runs (108 to 109 atoms): 1,335 to 1,659 s each on 16 vCPUs (AMD EPYC, Intel Xeon).", "a search for single sites' forms with the learned potential PET-MAD-S 1.6, which only proposes structures, 2 runs (107 atoms): 235 to 257 s each on 4 vCPUs (Intel Xeon).", "a search for single sites' forms with the learned potential PET-OMat-S 1.0, which only proposes structures, 2 runs (107 atoms): 133 to 168 s each on 4 vCPUs (AMD EPYC, Intel Xeon).", "a r²SCAN relaxation in VASP, 2 runs (107 atoms): 927 to 1,092 s each on 32 vCPUs (AMD EPYC).", "a search for the guest's forms at a vacancy with the learned potential PET-MAD-S 1.6, which only proposes structures, 4 runs (108 atoms): 206 to 425 s each on 8 vCPUs (AMD EPYC).", "a search for the guest's forms at a vacancy with the learned potential PET-OMat-S 1.0, which only proposes structures, 2 runs (108 atoms): 136 to 198 s each on 8 vCPUs (AMD EPYC)."]}